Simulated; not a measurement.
{"material": "P4₁2₁2 SiO₂(101) on P3₁21 AlAsO₄(0001)", "family": "junctions of semiconductors and insulators", "design": {"substrate": "AlAsO4", "film": "SiO2 P4_12_12", "fit": 1}, "method": "One abrupt interface between two stoichiometric slabs in vacuum, at 0 K, with the film strained to the substrate. Indices are on the axes of each space group's standard setting. Each crystal was relaxed beforehand in r²SCAN+rVV10 in VASP. The learned potential PET-MAD ranked its faces and endings, and with D3 chose the arrangement, and but for magnetic metals and some other magnets set the film's thinning and inner displacements and each slab's far face, which DFT holds as they are. r²SCAN+rVV10 in our DFT code (PAW, 480 eV, dipole correction) relaxed up to 6 Å on each side of the interface, and the same atoms of each slab alone, for up to three pairs of endings. The values are those of the pair with the highest work of separation less the cost of its two cuts, which is the potential's less what the bare slabs gain in DFT. Band edges are those of the unstrained bulk crystals in HSE06, plus any spin–orbit shift from r²SCAN in VASP, lined up by the atoms' potentials in each slab's middle, and followed to the interface along any field there.", "check_against_measurements": {"summary": "The valence offsets were compared with published measurements on 103 pairs, whatever face was measured, and the conduction offsets on 40, many of them derived from measured gaps. They were 0.91 and 0.93 eV off (root mean square). Half of the valence offsets were within 0.38 eV, but 19 missed by over 1 eV, and the worst by 3.9 eV. Sorted afterwards, those with a face that is said to be made neutral by a partly filled plane, or with a warning of a field, did no better than predicting no change, and those with a gap of over 6 eV were about 1.2 eV off. The work and the dipole are unchecked. About a fifth of the library was added after this comparison: most of its magnets, ordered alloys and semimetals, every crystal of over 24 atoms, and those with Pr, Nd or a noble gas.", "properties": {"valence offset": {"bar": "missed, with a mean error in a change of 0.92 eV, against a bar of 0.35 and 1.76 for predicting no change", "least_change_taken_as_resolved": "0.95 eV"}, "conduction offset": {"bar": "missed, with a mean error in a change of 0.70 eV, against a bar of 0.35 and 1.42 for predicting no change", "least_change_taken_as_resolved": "0.95 eV"}}}, "warnings": ["Nothing tests how far the two crystals would react in time, or whether this interface could be grown. Other faces, endings or oxygen contents can give very different values."], "caution": "Some of these results are doubtful; see the notes after them.", "substrate": {"formula": "AlAsO4", "space_group": "P3_121", "lattice_lengths_A": [4.959, 4.959, 11.207], "face": "(0001)", "cells_in_the_ending": 4, "outer_planes_before_relaxing": "Al₂, O₄ at 0.6 Å, O₄ at 1.4 Å, As₄ at 1.9 Å", "on_the_relaxed_bare_face": "each element's outermost atom lies at a depth of 0.0 Å for O, 0.7 Å for Al and 1.3 Å for As", "hse06_gap_eV": 6.23, "r2scan_rvv10_gap_without_spin_orbit_coupling_eV": 4.91, "spin_orbit_coupling_included": true, "bare_ionisation_energy_eV": 9.88, "bare_electron_affinity_eV": 3.65}, "film": {"formula": "SiO2", "space_group": "P4_12_12", "lattice_lengths_A": [4.954, 4.954, 6.855], "face": "(101)", "cells_in_the_ending": 1, "outer_planes_before_relaxing": "O, SiO at 1.5 Å, SiO₂ at 2.0 Å, SiO₂ at 2.5 Å", "on_the_relaxed_bare_face": "each element's outermost atom lies at a depth of 0.0 Å for O and 1.1 Å for Si", "note": "The lattice lengths are the unstrained crystal's, and the bare levels the strained film's.", "hse06_gap_eV": 7.56, "r2scan_rvv10_gap_without_spin_orbit_coupling_eV": 6.27, "spin_orbit_coupling_included": false, "bare_ionisation_energy_eV": 11.59, "bare_electron_affinity_eV": 4.03}, "fit": "2 cells of SiO₂(101) on 4 of AlAsO₄(0001), with [1-1-1] along [11-20], in 85.2 Å² and 240 atoms; the film is strained by +1.6% and +0.1% in the plane and +0.2% along its normal", "values": {"valence_offset_eV": 0.9, "conduction_offset_eV": 2.23, "work_of_separation_J_per_m2": 2.53, "shortest_distance_across_A": 1.67, "interface_dipole_eV": 2.61, "alignment": "staggered (type II), with the lower conduction edge in AlAsO₄ and the higher valence edge in SiO₂"}, "standard_errors": {"valence_offset_eV": 0.06, "conduction_offset_eV": 0.06, "interface_dipole_eV": 0.06}, "definitions": {"valence_offset_eV": "The film's valence edge less the substrate's.", "conduction_offset_eV": "The film's conduction edge less the substrate's.", "work_of_separation_J_per_m2": "The energy to part the interface into two relaxed slabs, with the film still strained.", "shortest_distance_across_A": "The shortest distance between an atom of the substrate and one of the film.", "interface_dipole_eV": "How far joining raises the film's levels against the substrate's, from where a common vacuum level puts them.", "standard_errors": "Rough allowances for tied endings, a field in a slab, charge in r²SCAN's bands or a semimetal's gap on the k-mesh. They aren't statistical, and leave out the method's own error."}, "search": ["the learned potential PET-MAD, with D3's dispersion, relaxed 96 placings, and has a work of separation of 2.46 J/m² for this one", "AlAsO₄(0001) is made neutral by a partly filled outer plane, and ends, before relaxing and in 4 cells of its face, in Al₂, O₄ at 0.6 Å, O₄ at 1.4 Å, As₄ at 1.9 Å", "SiO₂ ends, before relaxing and in one cell of its face, in O, SiO at 1.5 Å, SiO₂ at 2.0 Å, SiO₂ at 2.5 Å", "SiO₂ is chiral, and the search may have laid it in either hand"], "other_endings": [], "bonding": "shortest distance across 1.67 Å (Si–O, the film's atom first); contacts within 1.17 times their covalent radii and 0.7 Å of both atoms' shortest: Si–O 2.3 per nm² at 1.67 Å, O–Al 2.3 per nm² at 1.72 Å", "structure": {"cell_A": [[9.917, 0.0, 0.0], [-4.959, 8.588, 0.0], [0.0, 0.0, 51.84]], "symbols": "Al Al O O O O O O O O As As As As O O O O O O O O Al Al Al Al O O O O O O O O As As As As O O O O O O O O Al Al Al Al O O O O O O O O As As As As O O O O O O O O Al Al Al Al O O O O O O O O As As As As O O O O O O O O Al Al Al Al O O O O O O O O As As As As O O O O O O O O Al Al O Si O O Si O O Si O O Si O O Si O O Si O O Si O O Si O O Si O O Si O O Si O O Si O O Si O O Si O O Si O O Si O O Si O O Si O O Si O O Si O O Si O O Si O O Si O O Si O O Si O O Si O O Si O O Si O O Si O O Si O O Si O O Si O O Si O O Si O O Si O O Si O O Si O O Si O O Si O O Si O", "substrate_atoms": 120, "positions_from_the_learned_potential_A": [[-2.66, 5.19, 7.4], [4.26, 1.01, 7.09], [3.49, 8.47, 6.61], [5.78, 4.18, 7.06], [-2.06, 8.52, 6.89], [1.29, 5.02, 6.89], [5.68, 0.03, 7.33], [3.87, 2.51, 7.97], [-3.51, 6.68, 8.1], [-1.45, 3.9, 7.01], [7.44, 0.26, 7.79], [4.73, 3.93, 8.38], [-2.83, 8.2, 8.41], [0.02, 4.57, 7.76], [7.31, 1.68, 8.66], [3.72, 5.2, 8.75], [1.16, 0.91, 8.8], [-1.17, 5.63, 8.58], [2.94, 7.86, 9.18], [5.76, 3.74, 9.67], [-1.62, 8.15, 9.55], [0.61, 3.69, 9.12], [3.78, 6.56, 9.95], [6.5, 2.18, 10.09], [-1.05, 6.54, 10.09], [1.28, 2.34, 9.96], [7.91, 2.77, 10.84], [5.45, 6.8, 10.61], [2.93, 2.51, 10.62], [0.55, 6.84, 10.63], [2.93, 5.98, 11.39], [5.39, 1.58, 11.35], [-2.03, 6.0, 11.43], [0.44, 1.69, 11.36], [-1.11, 1.93, 11.95], [-3.59, 6.22, 11.95], [3.84, 1.93, 11.95], [1.37, 6.22, 11.95], [8.2, 0.44, 12.44], [5.72, 4.74, 12.44], [3.24, 0.44, 12.44], [0.76, 4.74, 12.44], [1.24, 7.27, 13.26], [3.72, 2.98, 13.26], [-3.72, 7.27, 13.26], [-1.24, 2.98, 13.26], [2.24, 8.59, 13.82], [4.72, 4.29, 13.82], [-2.72, 8.59, 13.82], [-0.24, 4.29, 13.82], [6.2, 1.32, 14.37], [3.72, 5.61, 14.37], [1.24, 1.32, 14.37], [-1.24, 5.61, 14.37], [3.24, 8.15, 15.19], [5.72, 3.85, 15.19], [-1.72, 8.15, 15.19], [0.76, 3.85, 15.19], [3.84, 6.66, 15.68], [6.32, 2.37, 15.68], [-1.11, 6.66, 15.68], [1.37, 2.37, 15.68], [7.92, 2.58, 16.18], [5.44, 6.88, 16.18], [2.96, 2.58, 16.18], [0.48, 6.88, 16.18], [3.0, 6.02, 17.0], [5.48, 1.73, 17.0], [-1.96, 6.02, 17.0], [0.52, 1.73, 17.0], [-1.12, 1.94, 17.55], [-3.6, 6.23, 17.55], [3.84, 1.94, 17.55], [1.36, 6.23, 17.55], [8.16, 0.41, 18.11], [5.68, 4.71, 18.11], [3.2, 0.41, 18.11], [0.72, 4.71, 18.11], [1.24, 7.32, 18.93], [3.72, 3.02, 18.93], [-3.72, 7.32, 18.93], [-1.24, 3.02, 18.93], [2.21, 8.59, 19.41], [4.69, 4.29, 19.41], [-2.7, 8.57, 19.41], [-0.22, 4.28, 19.41], [6.1, 1.2, 19.86], [3.62, 5.5, 19.86], [1.38, 1.29, 19.99], [-1.1, 5.58, 19.99], [3.12, 8.09, 20.74], [5.6, 3.8, 20.74], [-1.69, 8.17, 20.7], [0.79, 3.88, 20.7], [3.62, 6.51, 21.3], [6.1, 2.22, 21.3], [-0.99, 6.72, 21.33], [1.49, 2.43, 21.33], [7.81, 2.24, 21.69], [5.33, 6.53, 21.69], [2.93, 2.8, 22.27], [0.46, 7.1, 22.27], [2.73, 5.76, 22.63], [5.21, 1.46, 22.63], [-2.03, 5.99, 22.55], [0.45, 1.7, 22.55], [8.67, 1.73, 23.04], [6.19, 6.02, 23.04], [3.69, 1.69, 23.31], [1.22, 5.98, 23.31], [8.79, 0.15, 23.55], [6.31, 4.44, 23.55], [2.68, 0.37, 23.43], [0.2, 4.66, 23.43], [1.52, 6.53, 24.9], [4.0, 2.24, 24.9], [-4.03, 7.19, 24.19], [-1.55, 2.89, 24.19], [0.86, 0.34, 23.85], [-1.62, 4.64, 23.85], [3.84, 7.04, 45.23], [4.68, 7.14, 43.95], [-3.9, 8.17, 43.94], [7.87, 1.45, 43.4], [-0.3, 7.78, 43.04], [1.07, 4.58, 43.13], [-0.83, 6.31, 43.12], [-0.58, 4.69, 42.89], [3.81, 7.65, 42.61], [1.18, 8.1, 42.77], [7.66, 0.2, 42.45], [1.6, 0.05, 41.36], [7.58, 0.65, 40.92], [-0.38, 4.4, 39.82], [0.84, 5.48, 39.79], [-2.32, 7.23, 39.41], [7.06, 0.72, 39.41], [3.38, 6.09, 39.3], [1.52, 7.88, 38.94], [1.84, 6.3, 38.83], [0.89, 0.5, 38.83], [8.28, 1.19, 38.46], [-0.1, 1.69, 38.41], [1.62, 5.8, 37.31], [0.24, 2.14, 36.9], [2.17, 5.87, 35.8], [3.38, 6.95, 35.75], [5.19, 0.11, 35.38], [-0.31, 2.2, 35.39], [-3.99, 7.56, 35.28], [9.03, 0.77, 34.92], [4.4, 7.78, 34.81], [0.96, 6.26, 34.81], [-1.56, 6.95, 34.43], [-0.03, 7.46, 34.39], [4.17, 7.27, 33.29], [0.31, 7.91, 32.88], [4.73, 7.35, 31.78], [-3.99, 8.42, 31.73], [7.74, 1.59, 31.36], [-0.24, 7.97, 31.36], [1.04, 4.74, 31.26], [-0.82, 6.53, 30.89], [-0.49, 4.96, 30.79], [3.52, 7.74, 30.79], [0.99, 8.4, 30.44], [7.46, 0.35, 30.35], [-0.5, 4.39, 29.3], [7.56, 0.83, 28.81], [-0.39, 4.04, 27.74], [0.66, 5.06, 27.01], [-2.39, 6.82, 27.5], [6.99, 0.52, 27.31], [3.24, 5.68, 26.82], [1.54, 7.56, 27.26], [1.73, 6.15, 26.51], [-4.39, 8.5, 27.23], [8.24, 0.86, 26.35], [-0.11, 1.22, 26.54], [-1.78, 5.72, 25.18], [6.32, 2.75, 45.23], [7.16, 2.84, 43.95], [-1.42, 3.87, 43.94], [5.39, 5.74, 43.4], [2.18, 3.48, 43.04], [3.55, 0.29, 43.13], [1.65, 2.02, 43.12], [1.9, 0.4, 42.89], [6.28, 3.36, 42.61], [3.66, 3.8, 42.77], [5.18, 4.5, 42.45], [-0.88, 4.35, 41.36], [5.1, 4.94, 40.92], [2.1, 0.11, 39.82], [3.31, 1.18, 39.79], [0.16, 2.94, 39.41], [4.58, 5.02, 39.41], [5.86, 1.8, 39.3], [4.0, 3.59, 38.94], [4.32, 2.01, 38.83], [-1.59, 4.79, 38.83], [5.8, 5.48, 38.46], [-2.58, 5.99, 38.41], [4.1, 1.51, 37.31], [-2.24, 6.44, 36.9], [4.65, 1.58, 35.8], [5.86, 2.66, 35.75], [2.71, 4.41, 35.38], [-2.79, 6.49, 35.39], [-1.51, 3.27, 35.28], [6.55, 5.06, 34.92], [6.88, 3.48, 34.81], [3.44, 1.97, 34.81], [0.91, 2.66, 34.43], [2.45, 3.17, 34.39], [6.65, 2.98, 33.29], [2.79, 3.61, 32.88], [7.21, 3.05, 31.78], [-1.51, 4.13, 31.73], [5.26, 5.88, 31.36], [2.24, 3.67, 31.36], [3.52, 0.45, 31.26], [1.66, 2.24, 30.89], [1.99, 0.66, 30.79], [5.99, 3.44, 30.79], [3.47, 4.1, 30.44], [4.98, 4.64, 30.35], [1.98, 0.09, 29.3], [5.08, 5.12, 28.81], [-2.87, 8.34, 27.74], [3.14, 0.77, 27.01], [0.09, 2.52, 27.5], [4.52, 4.81, 27.31], [5.72, 1.38, 26.82], [4.01, 3.27, 27.26], [4.21, 1.86, 26.51], [-1.91, 4.21, 27.23], [5.76, 5.16, 26.35], [-2.59, 5.52, 26.54], [0.7, 1.42, 25.18]], "relaxed_positions_A": [[-2.66, 5.19, 7.4], [4.26, 1.01, 7.09], [3.49, 8.47, 6.61], [5.78, 4.18, 7.06], [-2.06, 8.52, 6.89], [1.29, 5.02, 6.89], [5.68, 0.03, 7.33], [3.87, 2.51, 7.97], [-3.51, 6.68, 8.1], [-1.45, 3.9, 7.01], [7.44, 0.26, 7.79], [4.73, 3.93, 8.38], [-2.83, 8.2, 8.41], [0.02, 4.57, 7.76], [7.31, 1.68, 8.66], [3.72, 5.2, 8.75], [1.16, 0.91, 8.8], [-1.17, 5.63, 8.58], [2.94, 7.86, 9.18], [5.76, 3.74, 9.67], [-1.62, 8.15, 9.55], [0.61, 3.69, 9.12], [3.78, 6.56, 9.95], [6.5, 2.18, 10.09], [-1.05, 6.54, 10.09], [1.28, 2.34, 9.96], [7.91, 2.77, 10.84], [5.45, 6.8, 10.61], [2.93, 2.51, 10.62], [0.55, 6.84, 10.63], [2.93, 5.98, 11.39], [5.39, 1.58, 11.35], [-2.03, 6.0, 11.43], [0.44, 1.69, 11.36], [-1.11, 1.93, 11.95], [-3.59, 6.22, 11.95], [3.84, 1.93, 11.95], [1.37, 6.22, 11.95], [8.2, 0.44, 12.44], [5.72, 4.74, 12.44], [3.24, 0.44, 12.44], [0.76, 4.74, 12.44], [1.24, 7.27, 13.26], [3.72, 2.98, 13.26], [-3.72, 7.27, 13.26], [-1.24, 2.98, 13.26], [2.24, 8.59, 13.82], [4.72, 4.29, 13.82], [-2.72, 8.59, 13.82], [-0.24, 4.29, 13.82], [6.2, 1.32, 14.37], [3.72, 5.61, 14.37], [1.24, 1.32, 14.37], [-1.24, 5.61, 14.37], [3.24, 8.15, 15.19], [5.72, 3.85, 15.19], [-1.72, 8.15, 15.19], [0.76, 3.85, 15.19], [3.84, 6.66, 15.68], [6.32, 2.37, 15.68], [-1.11, 6.66, 15.68], [1.37, 2.37, 15.68], [7.92, 2.58, 16.18], [5.44, 6.88, 16.18], [2.96, 2.58, 16.18], [0.48, 6.88, 16.18], [3.0, 6.02, 17.0], [5.48, 1.73, 17.0], [-1.96, 6.02, 17.0], [0.52, 1.73, 17.0], [-1.12, 1.94, 17.55], [-3.6, 6.23, 17.55], [3.84, 1.94, 17.55], [1.36, 6.23, 17.55], [8.16, 0.41, 18.11], [5.68, 4.71, 18.11], [3.2, 0.41, 18.11], [0.72, 4.71, 18.11], [1.24, 7.32, 18.93], [3.72, 3.02, 18.93], [-3.72, 7.32, 18.93], [-1.24, 3.02, 18.93], [2.21, 8.59, 19.41], [4.69, 4.29, 19.41], [-2.7, 8.57, 19.42], [-0.22, 4.28, 19.42], [6.1, 1.21, 19.86], [3.62, 5.5, 19.86], [1.38, 1.29, 19.98], [-1.1, 5.59, 19.98], [3.12, 8.09, 20.73], [5.6, 3.8, 20.73], [-1.69, 8.17, 20.69], [0.79, 3.88, 20.69], [3.62, 6.51, 21.3], [6.1, 2.22, 21.3], [-1.0, 6.72, 21.33], [1.48, 2.43, 21.33], [7.81, 2.23, 21.7], [5.33, 6.53, 21.7], [2.93, 2.79, 22.27], [0.45, 7.09, 22.27], [2.72, 5.74, 22.61], [5.2, 1.45, 22.61], [-2.04, 5.99, 22.54], [0.44, 1.69, 22.54], [8.67, 1.72, 23.04], [6.19, 6.02, 23.04], [3.69, 1.68, 23.31], [1.21, 5.98, 23.31], [8.78, 0.14, 23.54], [6.3, 4.44, 23.54], [2.68, 0.36, 23.41], [0.2, 4.65, 23.41], [1.53, 6.53, 24.89], [4.01, 2.23, 24.89], [-4.03, 7.18, 24.19], [-1.55, 2.89, 24.19], [0.87, 0.34, 23.85], [-1.61, 4.63, 23.85], [3.84, 7.05, 45.22], [4.68, 7.14, 43.94], [-3.9, 8.17, 43.93], [7.87, 1.46, 43.39], [-0.3, 7.78, 43.03], [1.07, 4.59, 43.12], [-0.83, 6.32, 43.11], [-0.58, 4.7, 42.88], [3.81, 7.66, 42.6], [1.18, 8.11, 42.76], [7.66, 0.21, 42.44], [1.6, 0.06, 41.35], [7.58, 0.66, 40.9], [-0.38, 4.41, 39.81], [0.84, 5.48, 39.78], [-2.32, 7.24, 39.4], [7.06, 0.73, 39.4], [3.38, 6.1, 39.29], [1.52, 7.89, 38.93], [1.84, 6.31, 38.82], [0.89, 0.5, 38.82], [8.28, 1.19, 38.45], [-0.1, 1.7, 38.4], [1.62, 5.81, 37.3], [0.24, 2.15, 36.89], [2.17, 5.88, 35.79], [3.38, 6.96, 35.74], [5.19, 0.12, 35.37], [-0.31, 2.21, 35.37], [-3.99, 7.57, 35.27], [9.03, 0.77, 34.9], [4.4, 7.78, 34.8], [0.96, 6.27, 34.8], [-1.57, 6.96, 34.42], [-0.03, 7.47, 34.38], [4.17, 7.28, 33.28], [0.31, 7.92, 32.87], [4.73, 7.35, 31.77], [-3.99, 8.43, 31.72], [7.74, 1.6, 31.35], [-0.24, 7.97, 31.35], [1.04, 4.75, 31.25], [-0.82, 6.54, 30.88], [-0.49, 4.96, 30.78], [3.52, 7.74, 30.78], [0.98, 8.41, 30.42], [7.46, 0.35, 30.35], [-0.51, 4.4, 29.28], [7.58, 0.83, 28.8], [-0.39, 4.05, 27.73], [0.66, 5.06, 26.99], [-2.39, 6.82, 27.49], [7.01, 0.52, 27.31], [3.24, 5.67, 26.81], [1.55, 7.56, 27.25], [1.74, 6.15, 26.51], [-4.38, 8.51, 27.21], [8.24, 0.87, 26.33], [-0.1, 1.23, 26.53], [-1.79, 5.73, 25.17], [6.32, 2.76, 45.22], [7.16, 2.85, 43.94], [-1.42, 3.88, 43.93], [5.39, 5.75, 43.39], [2.18, 3.49, 43.03], [3.55, 0.3, 43.12], [1.65, 2.02, 43.11], [1.9, 0.4, 42.88], [6.28, 3.37, 42.6], [3.66, 3.81, 42.76], [5.18, 4.5, 42.44], [-0.88, 4.36, 41.35], [5.1, 4.95, 40.9], [2.1, 0.11, 39.81], [3.31, 1.19, 39.78], [0.16, 2.94, 39.4], [4.58, 5.03, 39.4], [5.86, 1.8, 39.29], [4.0, 3.59, 38.93], [4.32, 2.02, 38.82], [-1.59, 4.8, 38.82], [5.8, 5.49, 38.45], [-2.58, 6.0, 38.4], [4.1, 1.52, 37.3], [-2.24, 6.44, 36.89], [4.65, 1.59, 35.79], [5.86, 2.66, 35.74], [2.71, 4.42, 35.37], [-2.79, 6.5, 35.37], [-1.51, 3.28, 35.27], [6.55, 5.07, 34.9], [6.88, 3.49, 34.8], [3.44, 1.98, 34.8], [0.91, 2.67, 34.42], [2.45, 3.17, 34.38], [6.65, 2.99, 33.28], [2.79, 3.62, 32.87], [7.21, 3.06, 31.77], [-1.51, 4.14, 31.72], [5.26, 5.89, 31.35], [2.24, 3.68, 31.35], [3.52, 0.46, 31.25], [1.66, 2.25, 30.88], [1.99, 0.67, 30.78], [5.99, 3.45, 30.78], [3.46, 4.12, 30.42], [4.98, 4.65, 30.35], [1.97, 0.1, 29.28], [5.1, 5.13, 28.8], [-2.86, 8.34, 27.73], [3.14, 0.77, 26.99], [0.09, 2.53, 27.49], [4.53, 4.81, 27.31], [5.72, 1.37, 26.81], [4.03, 3.27, 27.25], [4.22, 1.86, 26.51], [-1.9, 4.21, 27.21], [5.76, 5.16, 26.33], [-2.58, 5.52, 26.53], [0.69, 1.43, 25.17]], "largest_force_eV_per_A": 0.059}, "notes_on_the_results": {"warnings": ["The slab of AlAsO₄ carries a field, by which its levels are put 0.25 eV lower at the interface than in its middle. The values are less sure for that.", "AlAsO₄'s bare levels, and so the dipole, are those of its partly filled plane, and may be far from a real surface's. So may the line-up, where the crystals hardly bond.", "The slab of SiO₂ carries a field, by which its levels are put 0.35 eV higher at the interface than in its middle. The values are less sure for that.", "Alone, the slab of SiO₂ has states deep in its gap, as a face that isn't fully reconstructed does. Its bare levels, the dipole and the work may therefore be far from a real surface's, and so may the line-up where the crystals hardly bond.", "The joined cell has rearranged, moving an atom of Al in AlAsO₄ by 1.8 Å, and another search could end elsewhere.", "Alone, the slab of AlAsO₄ has rearranged, moving an atom of O by 1.9 Å. Its bare levels are that slab's, and the work is measured against it."]}, "run_times": ["structure search with the learned potential PET-MAD and D3 (240 atoms): 1,198 s on 16 vCPUs (AMD EPYC).", "r²SCAN+rVV10 potentials and edges of a bulk crystal in our DFT code, 2 runs (12 to 18 atoms): 4 to 13 s each on 16 vCPUs (AMD EPYC, Intel Xeon).", "HSE06 band edges of a bulk crystal in our DFT code, 2 runs (12 to 18 atoms): 8 to 14 s each on 16 vCPUs (AMD EPYC).", "r²SCAN+rVV10 relaxation of a slab in our DFT code, 3 runs (120 to 240 atoms): 86 to 380 s each on 16 vCPUs (Intel Xeon).", "r²SCAN+rVV10 single point of a slab in our DFT code (240 atoms): 277 s on 60 vCPUs (Intel Xeon).", "r²SCAN+rVV10 single point of a slab in our DFT code, 2 runs (120 atoms): 139 to 227 s each on 16 vCPUs (Intel Xeon)."]}